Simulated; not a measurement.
{"series": "Selective deposition: each precursor on a layer of aniline on a disordered RuO₂ layer on Ru(0001), with 3.8 OH per nm² (a model of ruthenium's native oxide)", "what_changes": "the precursor", "about": "These values are gathered from the members' own records, and the series may have further members that aren't given here. A pair of members is compared in the methods that have both. The methods disagree on it if two put it in opposite orders, each by more than any stated margin, and it's otherwise too close to tell if one is within that margin. Signs are counted likewise. A percentage is null where the mean size is within the margin. Agreement between methods doesn't show that they're right.", "quantities": [{"quantity": "the whole precursor's adsorption energy on the full layer, in eV", "methods_and_checks": ["Plane-wave PAW DFT on slabs in the DFT code. Learned potentials proposed the structures, r²SCAN+rVV10 converged them, and any other method is a single point on those. Energies have no zero-point terms. Each member has the fastest of its searched reactions, by transition-state theory at 250 °C and 10 Pa, so the sort can change along the series. A product can fall back until its by-product leaves, or until a further step uses it up, which is assumed to take a second. An H atom that splits off an arriving molecule on a metal is assumed not to return. The layer is one packing in a small periodic cell, on an ideal slab, and a missing molecule repeats in every cell. A real layer has a range of gaps, and boundaries and dirt, and can spread aside to make room. A co-reactant can also change it, as by hydrolysing a silane's remaining ligands. So these numbers don't say whether a real film grows. No barrier in a layer has been checked against a measurement. Forty cases on layers were searched again, from another seed and with twice the effort. In r²SCAN+rVV10, 76 bound states moved by 0.06 eV on average (5% of the binding), and three were lower by 0.2 to 0.9 eV. 126 reactions' tops moved by 0.15 eV (13% of their mean distance from the gas's level): 12 were lower by 0.2 to 1.3 eV, and 14 higher by 0.2 to 1.0. So the fastest rate at 250 °C moved over a hundredfold on 17 of 75 faces. Both searches share their potentials and their rules for sites, and can miss the same path. These are calculated steps on ideal slabs, and no forecast of whether or where a film grows, even where the methods agree. A rule that we built on such steps called 22 of 50 published cases of selective deposition rightly (44%), where always saying “no selectivity” gets 25."], "members": [{"member": "Hf(NMe₂)₄ [tetrakis(dimethylamido)hafnium]", "r²SCAN+rVV10": -0.69, "rev-vdW-DF2": -0.58, "optB88-vdW": -0.91}, {"member": "HfCl₄ [hafnium tetrachloride]", "r²SCAN+rVV10": -0.53, "rev-vdW-DF2": -0.36, "optB88-vdW": -0.57}, {"member": "Ru(tmm)(CO)₃ [tricarbonyl(trimethylenemethane)ruthenium]", "r²SCAN+rVV10": -0.53, "rev-vdW-DF2": -0.4, "optB88-vdW": -0.65}]}, {"quantity": "the energy of the fastest reaction's top on the full layer, from the reactants, in eV"}, {"quantity": "the whole precursor's adsorption energy on the layer with one molecule missing, in eV", "methods_and_checks": ["Plane-wave PAW DFT on slabs in the DFT code. Learned potentials proposed the structures, r²SCAN+rVV10 converged them, and any other method is a single point on those. Energies have no zero-point terms. Each member has the fastest of its searched reactions, by transition-state theory at 250 °C and 10 Pa, so the sort can change along the series. A product can fall back until its by-product leaves, or until a further step uses it up, which is assumed to take a second. An H atom that splits off an arriving molecule on a metal is assumed not to return. The layer is one packing in a small periodic cell, on an ideal slab, and a missing molecule repeats in every cell. A real layer has a range of gaps, and boundaries and dirt, and can spread aside to make room. A co-reactant can also change it, as by hydrolysing a silane's remaining ligands. So these numbers don't say whether a real film grows. No barrier in a layer has been checked against a measurement. Forty cases on layers were searched again, from another seed and with twice the effort. In r²SCAN+rVV10, 76 bound states moved by 0.06 eV on average (5% of the binding), and three were lower by 0.2 to 0.9 eV. 126 reactions' tops moved by 0.15 eV (13% of their mean distance from the gas's level): 12 were lower by 0.2 to 1.3 eV, and 14 higher by 0.2 to 1.0. So the fastest rate at 250 °C moved over a hundredfold on 17 of 75 faces. Both searches share their potentials and their rules for sites, and can miss the same path. These are calculated steps on ideal slabs, and no forecast of whether or where a film grows, even where the methods agree. A rule that we built on such steps called 22 of 50 published cases of selective deposition rightly (44%), where always saying “no selectivity” gets 25."], "members": [{"member": "Hf(NMe₂)₄ [tetrakis(dimethylamido)hafnium]", "r²SCAN+rVV10": -1.01, "rev-vdW-DF2": -0.82, "optB88-vdW": -1.28}, {"member": "HfCl₄ [hafnium tetrachloride]", "r²SCAN+rVV10": -1.59, "rev-vdW-DF2": -1.19, "optB88-vdW": -1.53}, {"member": "Ru(tmm)(CO)₃ [tricarbonyl(trimethylenemethane)ruthenium]", "rev-vdW-DF2": -0.78, "optB88-vdW": -1.13}]}, {"quantity": "the energy of the fastest reaction's top on the layer with one molecule missing, from the reactants, in eV"}]}